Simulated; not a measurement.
{"material": "Pnma YCuS₂(100) on P6₃/mmc WS₂(0001)", "family": "junctions of semiconductors and insulators", "design": {"substrate": "WS2", "film": "YCuS2", "fit": 1}, "method": "One abrupt interface between two stoichiometric slabs in vacuum, at 0 K, with the film strained to the substrate. Indices are on the axes of each space group's standard setting. Each crystal was relaxed beforehand in r²SCAN+rVV10 in VASP. The learned potential PET-MAD ranked its faces and endings, and with D3 chose the arrangement, and but for magnetic metals and some other magnets set the film's thinning and inner displacements and each slab's far face, which DFT holds as they are. r²SCAN+rVV10 in our DFT code (PAW, 480 eV, dipole correction) relaxed up to 6 Å on each side of the interface, and the same atoms of each slab alone, for up to three pairs of endings. The values are those of the pair with the highest work of separation less the cost of its two cuts, which is the potential's less what the bare slabs gain in DFT. Band edges are those of the unstrained bulk crystals in HSE06, plus any spin–orbit shift from r²SCAN in VASP, lined up by the atoms' potentials in each slab's middle, and followed to the interface along any field there.", "check_against_measurements": {"summary": "The valence offsets were compared with published measurements on 103 pairs, whatever face was measured, and the conduction offsets on 40, many of them derived from measured gaps. They were 0.91 and 0.93 eV off (root mean square). Half of the valence offsets were within 0.38 eV, but 19 missed by over 1 eV, and the worst by 3.9 eV. Sorted afterwards, those with a face that is said to be made neutral by a partly filled plane, or with a warning of a field, did no better than predicting no change, and those with a gap of over 6 eV were about 1.2 eV off. The work and the dipole are unchecked. About a fifth of the library was added after this comparison: most of its magnets, ordered alloys and semimetals, every crystal of over 24 atoms, and those with Pr, Nd or a noble gas.", "properties": {"valence offset": {"bar": "missed, with a mean error in a change of 0.92 eV, against a bar of 0.35 and 1.76 for predicting no change", "least_change_taken_as_resolved": "0.95 eV"}, "conduction offset": {"bar": "missed, with a mean error in a change of 0.70 eV, against a bar of 0.35 and 1.42 for predicting no change", "least_change_taken_as_resolved": "0.95 eV"}}}, "warnings": ["Nothing tests how far the two crystals would react in time, or whether this interface could be grown. Other faces, endings or oxygen contents can give very different values."], "substrate": {"formula": "WS2", "space_group": "P6_3/mmc", "lattice_lengths_A": [3.167, 3.167, 12.419], "face": "(0001)", "cells_in_the_ending": 1, "outer_planes_before_relaxing": "S, W at 1.6 Å", "on_the_relaxed_bare_face": "each element's outermost atom lies at a depth of 0.0 Å for S and 1.6 Å for W", "hse06_gap_eV": 1.5, "r2scan_rvv10_gap_without_spin_orbit_coupling_eV": 1.11, "spin_orbit_coupling_included": true, "bare_ionisation_energy_eV": 5.46, "bare_electron_affinity_eV": 3.95}, "film": {"formula": "YCuS2", "space_group": "Pnma", "lattice_lengths_A": [13.398, 3.93, 6.229], "face": "(100)", "cells_in_the_ending": 1, "outer_planes_before_relaxing": "S, Y at 0.9 Å, CuS at 2.2 Å", "on_the_relaxed_bare_face": "each element's outermost atom lies at a depth of 0.0 Å for S, 1.0 Å for Y and 1.9 Å for Cu", "note": "The lattice lengths are the unstrained crystal's, and the bare levels the strained film's.", "hse06_gap_eV": 2.65, "r2scan_rvv10_gap_without_spin_orbit_coupling_eV": 1.89, "spin_orbit_coupling_included": true, "bare_ionisation_energy_eV": 6.18, "bare_electron_affinity_eV": 3.53}, "fit": "4 cells of YCuS₂(100) on 12 of WS₂(0001), with [001] along [11-20], in 104.3 Å² and 240 atoms; the film is strained by +4.7% and +1.7% in the plane and −3.0% along its normal", "values": {"valence_offset_eV": -0.69, "conduction_offset_eV": 0.46, "work_of_separation_J_per_m2": 0.21, "shortest_distance_across_A": 3.12, "interface_dipole_eV": 0.03, "alignment": "straddling (type I), with the lower conduction edge in WS₂ and the higher valence edge in WS₂"}, "standard_errors": {}, "definitions": {"valence_offset_eV": "The film's valence edge less the substrate's.", "conduction_offset_eV": "The film's conduction edge less the substrate's.", "work_of_separation_J_per_m2": "The energy to part the interface into two relaxed slabs, with the film still strained.", "shortest_distance_across_A": "The shortest distance between an atom of the substrate and one of the film.", "interface_dipole_eV": "How far joining raises the film's levels against the substrate's, from where a common vacuum level puts them."}, "search": ["the learned potential PET-MAD, with D3's dispersion, relaxed 32 placings, and has a work of separation of 0.27 J/m² for this one", "WS₂ ends, before relaxing and in one cell of its face, in S, W at 1.6 Å", "YCuS₂ ends, before relaxing and in one cell of its face, in S, Y at 0.9 Å, CuS at 2.2 Å"], "other_endings": [], "bonding": "shortest distance across 3.12 Å (S–S, the film's atom first); contacts within 1.17 times their covalent radii and 0.7 Å of both atoms' shortest: none", "structure": {"cell_A": [[-6.335, 0.0, 0.0], [0.0, -16.458, 0.0], [0.0, 0.0, 56.0]], "symbols": "S W S S W S S W S S W S S W S S W S S W S S W S S W S S W S S W S S W S S W S S W S S W S S W S S W S S W S S W S S W S S W S S W S S W S S W S S W S S W S S W S S W S S W S S W S S W S S W S S W S S W S S W S S W S S W S S W S S W S S W S S W S S W S S W S S W S S W S S W S S W S S W S S Y Cu S S Cu Y S S Y Cu S S Cu Y S S Y Cu S S Cu Y S S Y Cu S S Cu Y S S Y Cu S S Cu Y S S Y Cu S S Cu Y S S Y Cu S S Cu Y S S Y Cu S S Cu Y S S Y Cu S S Cu Y S S Y Cu S S Cu Y S S Y Cu S S Cu Y S S Y Cu S S Cu Y S", "substrate_atoms": 144, "positions_from_the_learned_potential_A": [[-3.17, -12.8, 6.59], [-4.75, -11.89, 8.15], [-3.17, -12.8, 9.71], [-4.75, -11.89, 12.76], [-3.17, -12.8, 14.32], [-4.75, -11.89, 15.89], [-3.17, -12.8, 18.97], [-4.75, -11.89, 20.53], [-3.17, -12.8, 22.1], [-4.74, -11.89, 25.16], [-3.15, -12.8, 26.73], [-4.74, -11.89, 28.3], [-6.33, -12.8, 6.59], [-1.58, -11.89, 8.15], [-6.33, -12.8, 9.71], [-1.58, -11.89, 12.76], [0.0, -12.8, 14.32], [-1.58, -11.89, 15.89], [0.0, -12.8, 18.97], [-1.58, -11.89, 20.53], [0.0, -12.8, 22.1], [-1.57, -11.89, 25.16], [-6.32, -12.8, 26.72], [-1.57, -11.89, 28.29], [-1.58, -10.06, 6.59], [-3.17, -9.14, 8.15], [-1.58, -10.06, 9.71], [-3.17, -9.14, 12.76], [-1.58, -10.06, 14.32], [-3.17, -9.14, 15.89], [-1.58, -10.06, 18.97], [-3.17, -9.14, 20.53], [-1.58, -10.06, 22.1], [-3.16, -9.16, 25.15], [-1.57, -10.06, 26.72], [-3.15, -9.13, 28.29], [-3.17, -7.32, 6.59], [-4.75, -6.4, 8.15], [-3.17, -7.31, 9.71], [-4.75, -6.4, 12.76], [-3.17, -7.31, 14.32], [-4.75, -6.4, 15.89], [-3.17, -7.31, 18.97], [-4.75, -6.4, 20.53], [-3.17, -7.31, 22.1], [-4.74, -6.4, 25.14], [-3.16, -7.32, 26.7], [-4.74, -6.41, 28.27], [-4.75, -10.06, 6.59], [-0.0, -9.14, 8.15], [-4.75, -10.06, 9.71], [0.0, -9.14, 12.76], [-4.75, -10.06, 14.32], [0.0, -9.14, 15.89], [-4.75, -10.06, 18.97], [0.0, -9.14, 20.53], [-4.75, -10.06, 22.1], [-6.32, -9.15, 25.15], [-4.74, -10.06, 26.72], [-6.32, -9.12, 28.25], [-6.33, -7.32, 6.59], [-1.58, -6.4, 8.15], [-6.33, -7.31, 9.71], [-1.58, -6.4, 12.76], [0.0, -7.31, 14.32], [-1.58, -6.4, 15.89], [0.0, -7.31, 18.97], [-1.58, -6.4, 20.53], [0.0, -7.31, 22.1], [-1.58, -6.4, 25.13], [-6.33, -7.31, 26.69], [-1.59, -6.41, 28.25], [-1.58, -4.57, 6.59], [-3.17, -3.66, 8.15], [-1.58, -4.57, 9.71], [-3.17, -3.66, 12.76], [-1.58, -4.57, 14.32], [-3.17, -3.66, 15.89], [-1.58, -4.57, 18.97], [-3.17, -3.66, 20.53], [-1.58, -4.57, 22.1], [-3.16, -3.66, 25.15], [-1.58, -4.58, 26.72], [-3.16, -3.66, 28.29], [-3.17, -1.83, 6.59], [-4.75, -0.92, 8.15], [-3.17, -1.83, 9.71], [-4.75, -0.91, 12.76], [-3.17, -1.83, 14.32], [-4.75, -0.91, 15.89], [-3.17, -1.83, 18.97], [-4.75, -0.91, 20.53], [-3.17, -1.83, 22.1], [-4.74, -0.93, 25.14], [-3.16, -1.83, 26.71], [-4.74, -0.91, 28.27], [-4.75, -4.57, 6.59], [-0.0, -3.66, 8.15], [-4.75, -4.57, 9.71], [-6.33, -3.66, 12.76], [-4.75, -4.57, 14.32], [-6.33, -3.66, 15.89], [-4.75, -4.57, 18.97], [-6.33, -3.66, 20.53], [-4.75, -4.57, 22.1], [-6.33, -3.66, 25.15], [-4.74, -4.58, 26.71], [-6.32, -3.66, 28.27], [-6.33, -1.83, 6.59], [-1.58, -0.92, 8.15], [-6.33, -1.83, 9.71], [-1.58, -0.91, 12.76], [0.0, -1.83, 14.32], [-1.58, -0.91, 15.89], [0.0, -1.83, 18.97], [-1.58, -0.91, 20.53], [0.0, -1.83, 22.1], [-1.57, -0.92, 25.14], [-6.33, -1.83, 26.71], [-1.58, -0.91, 28.26], [-1.58, -15.54, 6.59], [-3.17, -14.63, 8.15], [-1.58, -15.54, 9.71], [-3.17, -14.63, 12.76], [-1.58, -15.54, 14.32], [-3.17, -14.63, 15.89], [-1.58, -15.54, 18.97], [-3.17, -14.63, 20.53], [-1.58, -15.54, 22.1], [-3.15, -14.62, 25.14], [-1.58, -15.55, 26.69], [-3.15, -14.64, 28.27], [-4.75, -15.54, 6.59], [-0.0, -14.63, 8.15], [-4.75, -15.54, 9.71], [-6.33, -14.63, 12.76], [-4.75, -15.54, 14.32], [-6.33, -14.63, 15.89], [-4.75, -15.54, 18.97], [-6.33, -14.63, 20.53], [-4.75, -15.54, 22.1], [-6.32, -14.62, 25.14], [-4.73, -15.55, 26.69], [-6.32, -14.65, 28.23], [-3.73, -12.06, 49.41], [-4.93, -10.01, 48.36], [-2.7, -12.05, 47.39], [-0.35, -12.06, 47.26], [-3.51, -10.0, 46.15], [-1.17, -10.0, 46.19], [-5.11, -12.06, 44.97], [-0.23, -10.0, 44.08], [-3.4, -12.06, 42.9], [-1.92, -9.99, 42.0], [-4.37, -12.06, 40.83], [-0.39, -12.07, 40.75], [-3.53, -10.0, 39.73], [-5.87, -10.0, 39.65], [-1.99, -12.08, 38.49], [-0.52, -10.02, 37.59], [-3.69, -12.08, 36.4], [-5.15, -10.02, 35.52], [-2.77, -12.02, 34.31], [-0.42, -12.07, 34.38], [-3.6, -10.02, 33.21], [-1.25, -10.02, 33.25], [-5.36, -12.07, 32.1], [-0.34, -10.03, 31.19], [-3.73, -16.18, 49.41], [-4.93, -14.12, 48.36], [-2.7, -16.16, 47.39], [-0.35, -16.18, 47.26], [-3.51, -14.12, 46.15], [-1.17, -14.12, 46.19], [-5.11, -16.17, 44.97], [-0.23, -14.12, 44.08], [-3.4, -16.17, 42.9], [-1.92, -14.11, 42.0], [-4.37, -16.18, 40.83], [-0.39, -16.19, 40.75], [-3.53, -14.12, 39.73], [-5.87, -14.12, 39.65], [-1.99, -16.19, 38.49], [-0.52, -14.14, 37.59], [-3.69, -16.19, 36.4], [-5.15, -14.13, 35.52], [-2.77, -16.15, 34.3], [-0.41, -16.19, 34.35], [-3.61, -14.13, 33.21], [-1.27, -14.07, 33.27], [-5.35, -16.17, 32.08], [-0.36, -14.11, 31.2], [-3.73, -3.84, 49.41], [-4.93, -1.78, 48.36], [-2.7, -3.82, 47.39], [-0.35, -3.83, 47.26], [-3.51, -1.78, 46.15], [-1.17, -1.77, 46.19], [-5.11, -3.83, 44.97], [-0.23, -1.77, 44.08], [-3.4, -3.83, 42.9], [-1.92, -1.77, 42.0], [-4.37, -3.83, 40.83], [-0.39, -3.84, 40.75], [-3.53, -1.77, 39.73], [-5.87, -1.77, 39.65], [-1.99, -3.85, 38.49], [-0.52, -1.79, 37.59], [-3.69, -3.85, 36.4], [-5.15, -1.79, 35.51], [-2.74, -3.76, 34.32], [-0.4, -3.85, 34.33], [-3.59, -1.78, 33.21], [-1.25, -1.74, 33.19], [-5.31, -3.84, 32.07], [-0.28, -1.79, 31.16], [-3.73, -7.95, 49.41], [-4.93, -5.89, 48.36], [-2.7, -7.93, 47.39], [-0.35, -7.95, 47.26], [-3.51, -5.89, 46.15], [-1.17, -5.89, 46.19], [-5.11, -7.95, 44.97], [-0.23, -5.89, 44.08], [-3.4, -7.94, 42.9], [-1.92, -5.88, 42.0], [-4.37, -7.95, 40.83], [-0.39, -7.96, 40.75], [-3.53, -5.89, 39.73], [-5.87, -5.89, 39.65], [-1.99, -7.97, 38.49], [-0.52, -5.91, 37.59], [-3.69, -7.96, 36.4], [-5.15, -5.91, 35.51], [-2.76, -7.9, 34.3], [-0.41, -7.96, 34.34], [-3.58, -5.91, 33.2], [-1.24, -5.84, 33.18], [-5.34, -7.97, 32.07], [-0.26, -5.9, 31.14]], "relaxed_positions_A": [[-3.17, -12.8, 6.59], [-4.75, -11.89, 8.15], [-3.17, -12.8, 9.71], [-4.75, -11.89, 12.76], [-3.17, -12.8, 14.32], [-4.75, -11.89, 15.89], [-3.17, -12.8, 18.97], [-4.75, -11.89, 20.53], [-3.17, -12.8, 22.1], [-4.74, -11.88, 25.16], [-3.15, -12.8, 26.72], [-4.74, -11.89, 28.3], [-6.33, -12.8, 6.59], [-1.58, -11.89, 8.15], [-6.33, -12.8, 9.71], [-1.58, -11.89, 12.76], [0.0, -12.8, 14.32], [-1.58, -11.89, 15.89], [0.0, -12.8, 18.97], [-1.58, -11.89, 20.53], [0.0, -12.8, 22.1], [-1.57, -11.88, 25.16], [-6.33, -12.8, 26.72], [-1.57, -11.88, 28.29], [-1.58, -10.06, 6.59], [-3.17, -9.14, 8.15], [-1.58, -10.06, 9.71], [-3.17, -9.14, 12.76], [-1.58, -10.06, 14.32], [-3.17, -9.14, 15.89], [-1.58, -10.06, 18.97], [-3.17, -9.14, 20.53], [-1.58, -10.06, 22.1], [-3.16, -9.15, 25.15], [-1.57, -10.06, 26.72], [-3.16, -9.13, 28.29], [-3.17, -7.32, 6.59], [-4.75, -6.4, 8.15], [-3.17, -7.31, 9.71], [-4.75, -6.4, 12.76], [-3.17, -7.31, 14.32], [-4.75, -6.4, 15.89], [-3.17, -7.31, 18.97], [-4.75, -6.4, 20.53], [-3.17, -7.31, 22.1], [-4.74, -6.39, 25.14], [-3.16, -7.32, 26.7], [-4.74, -6.41, 28.27], [-4.75, -10.06, 6.59], [-0.0, -9.14, 8.15], [-4.75, -10.06, 9.71], [0.0, -9.14, 12.76], [-4.75, -10.06, 14.32], [0.0, -9.14, 15.89], [-4.75, -10.06, 18.97], [0.0, -9.14, 20.53], [-4.75, -10.06, 22.1], [-6.32, -9.15, 25.15], [-4.74, -10.05, 26.72], [-6.32, -9.12, 28.26], [-6.33, -7.32, 6.59], [-1.58, -6.4, 8.15], [-6.33, -7.31, 9.71], [-1.58, -6.4, 12.76], [0.0, -7.31, 14.32], [-1.58, -6.4, 15.89], [0.0, -7.31, 18.97], [-1.58, -6.4, 20.53], [0.0, -7.31, 22.1], [-1.58, -6.39, 25.14], [-6.33, -7.31, 26.7], [-1.58, -6.41, 28.26], [-1.58, -4.57, 6.59], [-3.17, -3.66, 8.15], [-1.58, -4.57, 9.71], [-3.17, -3.66, 12.76], [-1.58, -4.57, 14.32], [-3.17, -3.66, 15.89], [-1.58, -4.57, 18.97], [-3.17, -3.66, 20.53], [-1.58, -4.57, 22.1], [-3.16, -3.66, 25.16], [-1.58, -4.57, 26.72], [-3.16, -3.66, 28.29], [-3.17, -1.83, 6.59], [-4.75, -0.92, 8.15], [-3.17, -1.83, 9.71], [-4.75, -0.91, 12.76], [-3.17, -1.83, 14.32], [-4.75, -0.91, 15.89], [-3.17, -1.83, 18.97], [-4.75, -0.91, 20.53], [-3.17, -1.83, 22.1], [-4.74, -0.92, 25.15], [-3.16, -1.83, 26.72], [-4.74, -0.9, 28.28], [-4.75, -4.57, 6.59], [-0.0, -3.66, 8.15], [-4.75, -4.57, 9.71], [-6.33, -3.66, 12.76], [-4.75, -4.57, 14.32], [-6.33, -3.66, 15.89], [-4.75, -4.57, 18.97], [-6.33, -3.66, 20.53], [-4.75, -4.57, 22.1], [-6.33, -3.65, 25.16], [-4.74, -4.57, 26.72], [-6.32, -3.66, 28.28], [-6.33, -1.83, 6.59], [-1.58, -0.92, 8.15], [-6.33, -1.83, 9.71], [-1.58, -0.91, 12.76], [0.0, -1.83, 14.32], [-1.58, -0.91, 15.89], [0.0, -1.83, 18.97], [-1.58, -0.91, 20.53], [0.0, -1.83, 22.1], [-1.57, -0.92, 25.15], [-6.33, -1.82, 26.72], [-1.58, -0.9, 28.27], [-1.58, -15.54, 6.59], [-3.17, -14.63, 8.15], [-1.58, -15.54, 9.71], [-3.17, -14.63, 12.76], [-1.58, -15.54, 14.32], [-3.17, -14.63, 15.89], [-1.58, -15.54, 18.97], [-3.17, -14.63, 20.53], [-1.58, -15.54, 22.1], [-3.15, -14.62, 25.14], [-1.57, -15.54, 26.7], [-3.16, -14.64, 28.28], [-4.75, -15.54, 6.59], [-0.0, -14.63, 8.15], [-4.75, -15.54, 9.71], [-6.33, -14.63, 12.76], [-4.75, -15.54, 14.32], [-6.33, -14.63, 15.89], [-4.75, -15.54, 18.97], [-6.33, -14.63, 20.53], [-4.75, -15.54, 22.1], [-6.32, -14.62, 25.14], [-4.74, -15.54, 26.69], [-6.32, -14.64, 28.24], [-3.71, -12.06, 49.51], [-4.91, -10.0, 48.46], [-2.68, -12.05, 47.49], [-0.33, -12.06, 47.36], [-3.49, -10.0, 46.25], [-1.15, -10.0, 46.28], [-5.09, -12.06, 45.07], [-0.21, -10.0, 44.18], [-3.38, -12.06, 42.99], [-1.9, -9.99, 42.09], [-4.35, -12.06, 40.92], [-0.37, -12.07, 40.85], [-3.51, -10.0, 39.83], [-5.85, -10.0, 39.75], [-1.97, -12.08, 38.58], [-0.5, -10.02, 37.68], [-3.67, -12.08, 36.5], [-5.13, -10.02, 35.6], [-2.77, -12.03, 34.39], [-0.42, -12.07, 34.47], [-3.6, -10.02, 33.27], [-1.26, -10.0, 33.35], [-5.35, -12.07, 32.2], [-0.34, -10.03, 31.28], [-3.71, -16.18, 49.51], [-4.91, -14.12, 48.46], [-2.68, -16.16, 47.49], [-0.33, -16.18, 47.36], [-3.49, -14.12, 46.25], [-1.15, -14.11, 46.28], [-5.09, -16.17, 45.07], [-0.21, -14.12, 44.18], [-3.38, -16.17, 42.99], [-1.9, -14.11, 42.09], [-4.35, -16.17, 40.92], [-0.37, -16.19, 40.85], [-3.51, -14.12, 39.83], [-5.85, -14.12, 39.75], [-1.97, -16.19, 38.58], [-0.5, -14.13, 37.68], [-3.67, -16.19, 36.5], [-5.13, -14.13, 35.61], [-2.77, -16.15, 34.38], [-0.42, -16.19, 34.46], [-3.6, -14.13, 33.27], [-1.26, -14.08, 33.36], [-5.35, -16.18, 32.21], [-0.35, -14.12, 31.29], [-3.71, -3.83, 49.51], [-4.91, -1.78, 48.46], [-2.68, -3.82, 47.49], [-0.33, -3.83, 47.36], [-3.49, -1.77, 46.25], [-1.15, -1.77, 46.28], [-5.09, -3.83, 45.07], [-0.21, -1.77, 44.18], [-3.38, -3.83, 42.99], [-1.9, -1.76, 42.09], [-4.35, -3.83, 40.92], [-0.37, -3.84, 40.85], [-3.51, -1.77, 39.83], [-5.85, -1.77, 39.75], [-1.97, -3.85, 38.58], [-0.5, -1.79, 37.68], [-3.67, -3.85, 36.5], [-5.13, -1.79, 35.6], [-2.76, -3.78, 34.39], [-0.41, -3.85, 34.45], [-3.59, -1.78, 33.27], [-1.25, -1.74, 33.3], [-5.33, -3.84, 32.2], [-0.29, -1.78, 31.25], [-3.71, -7.95, 49.51], [-4.91, -5.89, 48.46], [-2.68, -7.93, 47.49], [-0.33, -7.95, 47.36], [-3.49, -5.89, 46.25], [-1.15, -5.89, 46.28], [-5.09, -7.94, 45.07], [-0.21, -5.89, 44.18], [-3.38, -7.94, 42.99], [-1.9, -5.88, 42.09], [-4.35, -7.94, 40.92], [-0.37, -7.96, 40.85], [-3.51, -5.89, 39.83], [-5.85, -5.89, 39.75], [-1.97, -7.96, 38.58], [-0.5, -5.9, 37.68], [-3.67, -7.96, 36.5], [-5.13, -5.91, 35.6], [-2.76, -7.9, 34.38], [-0.42, -7.96, 34.46], [-3.58, -5.91, 33.27], [-1.25, -5.84, 33.28], [-5.35, -7.97, 32.2], [-0.28, -5.9, 31.24]], "largest_force_eV_per_A": 0.018}, "notes_on_the_results": {"warnings": ["In the slab of YCuS₂, the elements' potentials have shifted from the bulk's by amounts that differ by 0.40 eV, and their mean places its edges."]}, "run_times": ["structure search with the learned potential PET-MAD and D3 (240 atoms): 464 s on 16 vCPUs (AMD EPYC).", "r²SCAN+rVV10 potentials and edges of a bulk crystal in our DFT code, 2 runs (6 to 16 atoms): 5 to 7 s each on 16 vCPUs (AMD EPYC).", "HSE06 band edges of a bulk crystal in our DFT code, 2 runs (6 to 16 atoms): 10 s each on 16 vCPUs (AMD EPYC).", "r²SCAN+rVV10 relaxation of a slab in our DFT code (240 atoms): 1,000 s on 60 vCPUs (Intel Xeon).", "r²SCAN+rVV10 single point of a slab in our DFT code (240 atoms): 263 s on 60 vCPUs (Intel Xeon).", "r²SCAN+rVV10 relaxation of a slab in our DFT code, 2 runs (96 to 144 atoms): 168 to 268 s each on 16 vCPUs (Intel Xeon).", "r²SCAN+rVV10 single point of a slab in our DFT code, 2 runs (96 to 144 atoms): 96 to 104 s each on 16 vCPUs (AMD EPYC, Intel Xeon)."]}